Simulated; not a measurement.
{"material": "P-4m2 InGaP₂(112) [zincblende (110)] on P2₁/c La₂Si₂O₇(011)", "family": "junctions of semiconductors and insulators", "design": {"substrate": "La2Si2O7", "film": "InGaP2", "fit": 1}, "method": "One abrupt interface between two stoichiometric slabs in vacuum, at 0 K, with the film strained to the substrate. Indices are on the axes of each space group's standard setting. Each crystal was relaxed beforehand in r²SCAN+rVV10 in VASP. The learned potential PET-MAD ranked its faces and endings, and with D3 chose the arrangement, and but for magnetic metals and some other magnets set the film's thinning and inner displacements and each slab's far face, which DFT holds as they are. r²SCAN+rVV10 in our DFT code (PAW, 480 eV, dipole correction) relaxed up to 6 Å on each side of the interface, and the same atoms of each slab alone, for up to three pairs of endings. The values are those of the pair with the highest work of separation less the cost of its two cuts, which is the potential's less what the bare slabs gain in DFT. Band edges are those of the unstrained bulk crystals in HSE06, plus any spin–orbit shift from r²SCAN in VASP, lined up by the atoms' potentials in each slab's middle, and followed to the interface along any field there.", "check_against_measurements": {"summary": "The valence offsets were compared with published measurements on 103 pairs, whatever face was measured, and the conduction offsets on 40, many of them derived from measured gaps. They were 0.91 and 0.93 eV off (root mean square). Half of the valence offsets were within 0.38 eV, but 19 missed by over 1 eV, and the worst by 3.9 eV. Sorted afterwards, those with a face that is said to be made neutral by a partly filled plane, or with a warning of a field, did no better than predicting no change, and those with a gap of over 6 eV were about 1.2 eV off. The work and the dipole are unchecked. About a fifth of the library was added after this comparison: most of its magnets, ordered alloys and semimetals, every crystal of over 24 atoms, and those with Pr, Nd or a noble gas.", "properties": {"valence offset": {"bar": "missed, with a mean error in a change of 0.92 eV, against a bar of 0.35 and 1.76 for predicting no change", "least_change_taken_as_resolved": "0.95 eV"}, "conduction offset": {"bar": "missed, with a mean error in a change of 0.70 eV, against a bar of 0.35 and 1.42 for predicting no change", "least_change_taken_as_resolved": "0.95 eV"}}}, "warnings": ["Only those faces of La₂Si₂O₇ that have small cells were tried, so it may have one of lower energy.", "InGaP₂ is a small ordered cell, which stands for a crystal whose mixed atoms are usually disordered. Its gap and band edges may differ from a random one's by a few tenths of an eV.", "Nothing tests how far the two crystals would react in time, or whether this interface could be grown. Other faces, endings or oxygen contents can give very different values."], "caution": "Some of these results are doubtful; see the notes after them.", "substrate": {"formula": "La2Si2O7", "space_group": "P2_1/c", "lattice_lengths_A": [5.424, 8.746, 14.177], "face": "(011)", "cells_in_the_ending": 1, "outer_planes_before_relaxing": "La, La at 0.4 Å, O₂ at 0.9 Å, O₃ at 1.4 Å (the cut goes through a plane of La₂O, and leaves it partly filled, with La)", "on_the_relaxed_bare_face": "each element's outermost atom lies at a depth of 0.0 Å for La, 0.2 Å for O and 1.2 Å for Si", "hse06_gap_eV": 6.95, "r2scan_rvv10_gap_without_spin_orbit_coupling_eV": 5.57, "spin_orbit_coupling_included": true, "bare_ionisation_energy_eV": 5.21, "bare_electron_affinity_eV": -1.74}, "film": {"formula": "InGaP2", "space_group": "P-4m2", "lattice_lengths_A": [3.985, 3.985, 5.709], "face": "(112)", "cells_in_the_ending": 1, "outer_planes_before_relaxing": "InGaP₂, InGaP₂ at 2.1 Å", "on_the_relaxed_bare_face": "each element's outermost atom lies at a depth of 0.0 Å for P, 0.7 Å for In and 0.8 Å for Ga", "note": "The lattice lengths are the unstrained crystal's, and the bare levels the strained film's.", "hse06_gap_eV": 1.78, "r2scan_rvv10_gap_without_spin_orbit_coupling_eV": 1.39, "spin_orbit_coupling_included": true, "bare_ionisation_energy_eV": 5.49, "bare_electron_affinity_eV": 3.71}, "fit": "2 cells of InGaP₂(112) on 1 of La₂Si₂O₇(011), with [1-10] along [100], in 85.6 Å² and 220 atoms; the film is strained by −1.6% and −3.8% in the plane and +2.2% along its normal", "values": {"valence_offset_eV": 1.9, "conduction_offset_eV": -3.27, "work_of_separation_J_per_m2": 0.71, "shortest_distance_across_A": 2.16, "interface_dipole_eV": 2.18, "alignment": "straddling (type I), with the lower conduction edge in InGaP₂ and the higher valence edge in InGaP₂"}, "standard_errors": {}, "definitions": {"valence_offset_eV": "The film's valence edge less the substrate's.", "conduction_offset_eV": "The film's conduction edge less the substrate's.", "work_of_separation_J_per_m2": "The energy to part the interface into two relaxed slabs, with the film still strained.", "shortest_distance_across_A": "The shortest distance between an atom of the substrate and one of the film.", "interface_dipole_eV": "How far joining raises the film's levels against the substrate's, from where a common vacuum level puts them."}, "search": ["the learned potential PET-MAD, with D3's dispersion, relaxed 32 placings, and has a work of separation of 0.73 J/m² for this one", "La₂Si₂O₇ ends, before relaxing and in one cell of its face, in La, La at 0.4 Å, O₂ at 0.9 Å, O₃ at 1.4 Å (the cut goes through a plane of La₂O, and leaves it partly filled, with La)", "InGaP₂ ends, before relaxing and in one cell of its face, in InGaP₂, InGaP₂ at 2.1 Å", "InGaP₂'s indices are on its ordered cell's axes, and its (112) is the (110) face of its parent zincblende"], "other_endings": [], "bonding": "shortest distance across 2.16 Å (In–O, the film's atom first); contacts within 1.17 times their covalent radii and 0.7 Å of both atoms' shortest: In–O 2.3 per nm² at 2.16–2.34 Å, P–La 4.7 per nm² at 2.93–3.34 Å", "structure": {"cell_A": [[5.424, 0.0, 0.0], [-0.094, 15.782, 0.0], [0.0, 0.0, 57.6]], "symbols": "La La O O O O O La O Si O O Si O Si Si O O O La O O O O La O O O Si Si O Si O O Si O La O O O O O La La La La O O O O O La O Si O O Si O Si Si O O O La O O O O La O O O Si Si O Si O O Si O La O O O O O La La La La O O O O O La O Si O O Si O Si Si O O O La O O O O La O O O Si Si O Si O O Si O La O O O O O La La P In Ga P P In Ga P P In Ga P P In Ga P P In Ga P P In Ga P P In Ga P P In Ga P P In Ga P P In Ga P P In Ga P P In Ga P P In Ga P P In Ga P P In Ga P P In Ga P P In Ga P P In Ga P P In Ga P P In Ga P P In Ga P P In Ga P", "substrate_atoms": 132, "positions_from_the_learned_potential_A": [[4.16, 8.81, 6.74], [4.36, 2.79, 6.95], [2.6, 10.46, 6.96], [-0.06, 10.71, 7.32], [1.25, 2.45, 7.18], [4.0, 0.8, 7.56], [0.51, 7.66, 7.4], [3.93, 12.67, 7.95], [2.92, 4.25, 8.15], [1.4, 10.67, 8.05], [3.04, 7.55, 8.27], [0.16, 4.46, 8.22], [1.49, 3.54, 8.35], [5.3, 14.54, 8.63], [1.48, 7.85, 8.69], [4.06, 15.57, 8.81], [1.75, 12.05, 8.79], [2.79, 14.56, 8.94], [1.4, 9.43, 9.12], [4.2, 5.78, 9.59], [1.45, 2.93, 9.89], [1.0, 6.94, 9.93], [4.53, 12.32, 10.04], [4.27, 0.71, 10.16], [1.28, 13.65, 10.53], [3.96, 10.02, 11.11], [2.75, 4.85, 11.28], [3.74, 7.36, 11.37], [1.52, 3.78, 11.28], [4.14, 11.61, 11.43], [0.16, 4.64, 11.56], [4.21, 0.27, 11.71], [-0.08, 15.01, 12.06], [2.79, 12.22, 12.09], [3.97, 8.76, 12.1], [2.75, 15.26, 12.13], [1.4, 6.82, 12.26], [-0.04, 11.92, 12.42], [1.87, 2.88, 12.57], [4.5, 1.54, 12.66], [5.34, 8.67, 13.0], [2.75, 8.84, 13.21], [4.08, 3.81, 13.4], [1.36, 0.88, 13.56], [4.07, 13.66, 13.83], [1.35, 10.73, 13.99], [2.68, 5.7, 14.18], [0.09, 5.87, 14.39], [0.93, 13.0, 14.72], [3.55, 11.66, 14.82], [0.04, 2.62, 14.96], [4.02, 7.72, 15.13], [2.58, 15.06, 15.25], [1.45, 5.78, 15.28], [2.63, 2.32, 15.3], [-0.01, 15.32, 15.33], [1.21, 14.27, 15.68], [5.3, 9.88, 15.79], [1.28, 2.92, 15.98], [3.94, 10.74, 16.08], [1.74, 7.15, 16.08], [2.71, 9.69, 16.19], [1.45, 4.51, 16.29], [4.11, 0.99, 16.77], [1.22, 13.83, 17.24], [0.89, 2.11, 17.31], [4.54, 7.59, 17.36], [4.11, 11.64, 17.43], [1.32, 8.71, 17.9], [3.98, 5.18, 18.38], [2.71, 0.0, 18.48], [3.69, 2.54, 18.58], [1.39, 14.73, 18.59], [4.15, 6.77, 18.69], [0.03, 15.59, 18.88], [4.12, 11.21, 18.99], [5.34, 10.16, 19.34], [2.79, 7.38, 19.37], [3.97, 3.91, 19.38], [2.75, 10.42, 19.41], [1.4, 1.97, 19.54], [5.38, 7.08, 19.7], [1.78, 13.81, 19.85], [4.4, 12.47, 19.94], [5.34, 3.82, 20.28], [2.75, 3.99, 20.49], [3.98, 14.75, 20.68], [1.26, 11.81, 20.84], [4.07, 8.82, 21.11], [1.35, 5.88, 21.27], [2.68, 0.85, 21.46], [0.09, 1.02, 21.67], [0.93, 8.15, 22.0], [3.55, 6.81, 22.1], [-0.05, 13.55, 22.24], [4.02, 2.88, 22.41], [2.58, 10.21, 22.53], [1.45, 0.93, 22.54], [2.57, 13.3, 22.46], [-0.02, 10.46, 22.6], [1.21, 9.42, 22.95], [5.27, 5.08, 23.12], [1.23, 13.85, 23.21], [3.9, 5.94, 23.42], [1.68, 2.35, 23.24], [2.69, 4.85, 23.4], [1.37, 15.45, 23.55], [3.88, 11.77, 24.17], [1.26, 8.92, 24.46], [1.08, 13.02, 24.56], [4.42, 2.62, 24.7], [3.97, 6.78, 24.83], [1.21, 3.89, 25.03], [4.34, 0.29, 25.98], [2.39, 10.91, 25.89], [4.1, 13.37, 25.98], [1.2, 9.8, 25.83], [3.91, 1.91, 26.06], [5.28, 10.73, 25.86], [3.96, 6.07, 26.34], [5.33, 5.24, 26.41], [2.31, 2.04, 26.27], [3.74, 14.71, 26.77], [2.56, 5.3, 26.43], [0.96, 12.65, 26.77], [4.78, 2.42, 27.32], [1.26, 8.72, 27.01], [4.05, 7.01, 27.71], [4.72, 14.72, 28.13], [2.17, 14.78, 27.12], [1.2, 6.73, 27.76], [0.94, 0.88, 27.72], [2.45, 4.91, 50.86], [3.57, 2.8, 50.17], [3.45, 14.71, 50.11], [2.25, 0.76, 50.68], [5.17, 14.74, 48.55], [1.23, 4.8, 48.6], [1.22, 0.86, 48.53], [5.26, 2.74, 48.35], [2.55, 0.91, 46.54], [3.86, 14.63, 46.4], [3.9, 2.82, 46.41], [2.49, 4.69, 46.37], [5.26, 2.87, 44.48], [1.24, 0.81, 44.39], [1.21, 4.76, 44.39], [5.19, 14.53, 44.3], [2.53, 4.81, 42.43], [3.94, 2.76, 42.34], [3.86, 14.6, 42.34], [2.56, 0.7, 42.25], [5.19, 14.65, 40.38], [1.22, 4.71, 40.29], [1.23, 0.76, 40.29], [5.26, 2.64, 40.2], [2.56, 0.82, 38.33], [3.87, 14.55, 38.24], [3.93, 2.71, 38.24], [2.53, 4.59, 38.15], [5.26, 2.76, 36.28], [1.24, 0.71, 36.19], [1.21, 4.66, 36.19], [5.24, 6.54, 36.1], [2.51, 4.72, 34.22], [3.95, 2.69, 34.17], [3.86, 14.47, 34.14], [2.59, 0.6, 34.09], [5.19, 14.54, 32.15], [1.3, 4.68, 32.01], [1.23, 0.64, 32.18], [5.34, 2.6, 32.05], [2.47, 0.74, 30.21], [3.74, 6.67, 30.06], [3.66, 2.67, 30.48], [2.49, 4.49, 29.78], [2.41, 12.8, 50.86], [3.53, 10.69, 50.17], [3.49, 6.82, 50.11], [2.21, 8.65, 50.68], [5.22, 6.85, 48.55], [1.18, 12.7, 48.6], [1.17, 8.75, 48.53], [5.22, 10.63, 48.35], [2.5, 8.8, 46.54], [3.91, 6.74, 46.4], [3.86, 10.71, 46.41], [2.44, 12.58, 46.37], [5.21, 10.76, 44.48], [1.2, 8.7, 44.39], [1.16, 12.65, 44.39], [5.23, 6.64, 44.3], [2.49, 12.71, 42.43], [3.9, 10.65, 42.34], [3.91, 6.71, 42.34], [2.51, 8.59, 42.25], [5.23, 6.76, 40.38], [1.17, 12.6, 40.29], [1.18, 8.65, 40.29], [5.21, 10.53, 40.2], [2.51, 8.71, 38.33], [3.92, 6.65, 38.24], [3.88, 10.6, 38.24], [2.49, 12.48, 38.15], [5.21, 10.66, 36.28], [1.2, 8.6, 36.19], [1.16, 12.55, 36.19], [5.19, 14.43, 36.1], [2.45, 12.6, 34.2], [3.89, 10.58, 34.17], [3.9, 6.59, 34.14], [2.53, 8.49, 34.07], [5.21, 6.66, 32.13], [1.22, 12.52, 31.98], [1.17, 8.52, 32.16], [5.22, 10.44, 32.03], [2.2, 8.63, 30.07], [3.77, 14.44, 30.07], [3.51, 10.44, 30.47], [2.46, 12.35, 29.75]], "relaxed_positions_A": [[4.16, 8.81, 6.74], [4.36, 2.79, 6.95], [2.6, 10.46, 6.96], [-0.06, 10.71, 7.32], [1.25, 2.45, 7.18], [4.0, 0.8, 7.56], [0.51, 7.66, 7.4], [3.93, 12.67, 7.95], [2.92, 4.25, 8.15], [1.4, 10.67, 8.05], [3.04, 7.55, 8.27], [0.16, 4.46, 8.22], [1.49, 3.54, 8.35], [5.3, 14.54, 8.63], [1.48, 7.85, 8.69], [4.06, 15.57, 8.81], [1.75, 12.05, 8.79], [2.79, 14.56, 8.94], [1.4, 9.43, 9.12], [4.2, 5.78, 9.59], [1.45, 2.93, 9.89], [1.0, 6.94, 9.93], [4.53, 12.32, 10.04], [4.27, 0.71, 10.16], [1.28, 13.65, 10.53], [3.96, 10.02, 11.11], [2.75, 4.85, 11.28], [3.74, 7.36, 11.37], [1.52, 3.78, 11.28], [4.14, 11.61, 11.43], [0.16, 4.64, 11.56], [4.21, 0.27, 11.71], [-0.08, 15.01, 12.06], [2.79, 12.22, 12.09], [3.97, 8.76, 12.1], [2.75, 15.26, 12.13], [1.4, 6.82, 12.26], [-0.04, 11.92, 12.42], [1.87, 2.88, 12.57], [4.5, 1.54, 12.66], [5.34, 8.67, 13.0], [2.75, 8.84, 13.21], [4.08, 3.81, 13.4], [1.36, 0.88, 13.56], [4.07, 13.66, 13.83], [1.35, 10.73, 13.99], [2.68, 5.7, 14.18], [0.09, 5.87, 14.39], [0.93, 13.0, 14.72], [3.55, 11.66, 14.82], [0.04, 2.62, 14.96], [4.02, 7.72, 15.13], [2.58, 15.06, 15.25], [1.45, 5.78, 15.28], [2.63, 2.32, 15.3], [-0.01, 15.32, 15.33], [1.21, 14.27, 15.68], [5.3, 9.88, 15.79], [1.28, 2.92, 15.98], [3.94, 10.74, 16.08], [1.74, 7.15, 16.08], [2.71, 9.69, 16.19], [1.45, 4.51, 16.29], [4.11, 0.99, 16.77], [1.22, 13.83, 17.24], [0.89, 2.11, 17.31], [4.54, 7.59, 17.36], [4.11, 11.64, 17.43], [1.32, 8.71, 17.9], [3.98, 5.18, 18.38], [2.71, 0.0, 18.48], [3.69, 2.54, 18.58], [1.39, 14.73, 18.59], [4.15, 6.77, 18.69], [0.03, 15.59, 18.88], [4.12, 11.21, 18.99], [5.34, 10.16, 19.34], [2.79, 7.38, 19.37], [3.97, 3.91, 19.38], [2.75, 10.42, 19.41], [1.4, 1.97, 19.54], [5.38, 7.08, 19.7], [1.78, 13.81, 19.85], [4.4, 12.47, 19.94], [5.34, 3.82, 20.28], [2.75, 3.99, 20.49], [3.98, 14.75, 20.68], [1.26, 11.81, 20.84], [4.07, 8.82, 21.11], [1.35, 5.88, 21.27], [2.68, 0.85, 21.46], [0.09, 1.02, 21.67], [0.93, 8.15, 22.0], [3.55, 6.81, 22.1], [-0.05, 13.55, 22.24], [4.02, 2.88, 22.41], [2.58, 10.21, 22.53], [1.45, 0.94, 22.54], [2.57, 13.3, 22.48], [-0.02, 10.46, 22.62], [1.21, 9.42, 22.95], [5.27, 5.07, 23.14], [1.23, 13.86, 23.21], [3.9, 5.94, 23.42], [1.68, 2.36, 23.25], [2.7, 4.85, 23.4], [1.37, 15.46, 23.56], [3.89, 11.79, 24.13], [1.26, 8.91, 24.47], [1.05, 13.03, 24.57], [4.41, 2.65, 24.78], [3.98, 6.78, 24.84], [1.21, 3.91, 25.01], [4.29, 0.3, 26.01], [2.38, 10.92, 25.88], [4.07, 13.37, 25.98], [1.19, 9.81, 25.83], [3.86, 1.93, 26.11], [5.27, 10.73, 25.86], [3.96, 6.07, 26.35], [5.32, 5.24, 26.44], [2.26, 2.05, 26.28], [3.72, 14.7, 26.78], [2.55, 5.3, 26.45], [0.95, 12.65, 26.76], [4.66, 2.38, 27.45], [1.26, 8.75, 27.03], [4.04, 7.02, 27.72], [4.72, 14.69, 28.13], [2.17, 14.78, 27.19], [1.2, 6.75, 27.73], [0.9, 0.87, 27.71], [2.46, 4.9, 50.84], [3.58, 2.79, 50.16], [3.46, 14.7, 50.09], [2.26, 0.75, 50.66], [5.18, 14.73, 48.54], [1.24, 4.79, 48.59], [1.23, 0.84, 48.51], [5.27, 2.73, 48.34], [2.55, 0.9, 46.52], [3.87, 14.62, 46.39], [3.91, 2.81, 46.39], [2.5, 4.68, 46.36], [5.27, 2.86, 44.46], [1.25, 0.8, 44.37], [1.21, 4.75, 44.37], [5.2, 14.52, 44.28], [2.54, 4.8, 42.41], [3.95, 2.75, 42.32], [3.87, 14.58, 42.32], [2.57, 0.68, 42.23], [5.2, 14.64, 40.36], [1.23, 4.7, 40.27], [1.24, 0.75, 40.27], [5.27, 2.63, 40.18], [2.57, 0.8, 38.31], [3.88, 14.53, 38.22], [3.94, 2.7, 38.22], [2.54, 4.58, 38.14], [5.27, 2.75, 36.26], [1.25, 0.7, 36.18], [1.22, 4.64, 36.17], [5.24, 6.52, 36.09], [2.51, 4.71, 34.2], [3.96, 2.69, 34.13], [3.87, 14.45, 34.12], [2.6, 0.59, 34.07], [5.2, 14.53, 32.14], [1.32, 4.66, 31.97], [1.24, 0.64, 32.16], [5.34, 2.58, 32.01], [2.47, 0.74, 30.19], [3.73, 6.68, 30.01], [3.68, 2.67, 30.38], [2.49, 4.5, 29.72], [2.42, 12.79, 50.84], [3.53, 10.68, 50.16], [3.5, 6.81, 50.09], [2.22, 8.64, 50.66], [5.23, 6.84, 48.54], [1.19, 12.68, 48.59], [1.18, 8.73, 48.51], [5.22, 10.62, 48.34], [2.51, 8.79, 46.52], [3.91, 6.73, 46.39], [3.86, 10.7, 46.39], [2.45, 12.57, 46.36], [5.22, 10.75, 44.46], [1.2, 8.69, 44.37], [1.17, 12.64, 44.37], [5.24, 6.63, 44.28], [2.49, 12.69, 42.41], [3.91, 10.64, 42.32], [3.92, 6.69, 42.32], [2.52, 8.57, 42.23], [5.24, 6.75, 40.36], [1.18, 12.59, 40.27], [1.19, 8.64, 40.27], [5.22, 10.52, 40.18], [2.52, 8.7, 38.31], [3.93, 6.64, 38.22], [3.89, 10.59, 38.22], [2.5, 12.47, 38.14], [5.22, 10.64, 36.26], [1.21, 8.59, 36.18], [1.17, 12.53, 36.17], [5.2, 14.41, 36.09], [2.45, 12.6, 34.18], [3.89, 10.57, 34.15], [3.92, 6.58, 34.11], [2.54, 8.47, 34.06], [5.21, 6.64, 32.09], [1.23, 12.5, 31.95], [1.18, 8.51, 32.14], [5.23, 10.43, 32.02], [2.18, 8.64, 30.05], [3.77, 14.44, 30.05], [3.52, 10.44, 30.45], [2.46, 12.33, 29.72]], "largest_force_eV_per_A": 0.07}, "notes_on_the_results": {"warnings": ["Alone, the slab of La₂Si₂O₇ has states deep in its gap, as a face that isn't fully reconstructed does. Its bare levels, the dipole and the work may therefore be far from a real surface's, and so may the line-up where the crystals hardly bond."]}, "run_times": ["structure search with the learned potential PET-MAD and D3 (220 atoms): 761 s on 16 vCPUs (AMD EPYC).", "r²SCAN+rVV10 potentials and edges of a bulk crystal in our DFT code, 2 runs (4 to 44 atoms): 5 to 11 s each on 16 vCPUs (AMD EPYC).", "HSE06 band edges of a bulk crystal in our DFT code (44 atoms): 19 s on 60 vCPUs (AMD EPYC).", "HSE06 band edges of a bulk crystal in our DFT code (4 atoms): 8 s on 16 vCPUs (AMD EPYC).", "r²SCAN+rVV10 relaxation of a slab in our DFT code, 3 runs (88 to 220 atoms): 95 to 2,694 s each on 16 vCPUs (AMD EPYC).", "r²SCAN+rVV10 single point of a slab in our DFT code, 3 runs (88 to 220 atoms): 58 to 345 s each on 16 vCPUs (AMD EPYC)."]}